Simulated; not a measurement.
{"series": "Adsorption of chlorinating gases on aminated monoclinic HfO₂(001), with 3.8 bridging NH₂ and 3.8 bridging OH per nm²", "what_changes": "the gas", "about": "These values are gathered from the members' own records, and the series may have further members that aren't given here. A pair of members is compared in the methods that have both. The methods disagree on it if two put it in opposite orders, each by more than any stated margin, and it's otherwise too close to tell if one is within that margin. Signs are counted likewise. A percentage is null where the mean size is within the margin. Agreement between methods doesn't show that they're right.", "quantities": [{"quantity": "adsorption energy, in eV", "methods_and_checks": ["Plane-wave PAW DFT, with one adsorbate in a periodic slab's cell. A learned potential proposed the poses, r²SCAN+rVV10 relaxed the best, and the other functionals took its lowest structure, which they relaxed again on metals and left as it was elsewhere, so another form may be lower in them. Each value is for the lowest structure found in which the adsorbate stays whole, counted from the clean slab and the free adsorbate, and is negative for binding. A member that reacted in every start, or in effect in its lowest structure, is missing. Reactions weren't searched for and no barrier was calculated, so a member with no remark on a lower product may be only metastable too. Members can also differ in their cell, as each one's coverage shows, and unlike surfaces in their slab's thickness and in how fully they're ended."], "members": [{"member": "HCl", "note": "0.9 per nm²; hydrogen-bonded; counted from a metastable form of the clean slab; the search also met a lower product of a reaction, at -1.46 eV in r²SCAN+rVV10; its class is unchecked against measurements", "r²SCAN+rVV10": -0.34, "rev-vdW-DF2": -0.3, "RPBE-D3": -0.37, "HSE06-D3": -0.37, "ωB97M-V": -0.26}, {"member": "Cl2", "note": "0.9 per nm²; Cl bonded to the surface's Hf at 2.69 Å, hydrogen-bonded, with 1 Hf–N bond of the slab opened; counted from a metastable form of the clean slab; the search also met a lower product of a reaction, at -1.51 eV in r²SCAN+rVV10; its class is unchecked against measurements", "r²SCAN+rVV10": -0.64, "rev-vdW-DF2": -0.59, "RPBE-D3": -0.56, "HSE06-D3": -0.42, "ωB97M-V": -0.09}, {"member": "BCl3", "note": "0.9 per nm²; B bonded to the surface's O at 1.42 Å, hydrogen-bonded; counted from a metastable form of the clean slab; its class is unchecked against measurements", "r²SCAN+rVV10": -1.65, "rev-vdW-DF2": -1.38, "RPBE-D3": -1.26, "HSE06-D3": -1.82, "ωB97M-V": -1.76}], "agreement": {"margin": 0.05, "all methods": {"on_each_member's_sign": {"agree": 3, "disagree": 0}, "on_each_pair's_order": {"agree": 2, "disagree": 1}}, "rev-vdW-DF2 against r²SCAN+rVV10": {"on_each_member's_sign": {"agree": 3, "disagree": 0}, "on_each_pair's_order": {"agree": 3, "disagree": 0}, "mean_difference": 0.12, "mean_absolute_difference_as_percent_of_the_mean_size": 13.7, "mean_absolute_difference_in_changes_between_members_as_percent_of_their_mean_size": 17.6}, "RPBE-D3 against r²SCAN+rVV10": {"on_each_member's_sign": {"agree": 3, "disagree": 0}, "on_each_pair's_order": {"agree": 3, "disagree": 0}, "mean_difference": 0.147, "mean_absolute_difference_as_percent_of_the_mean_size": 19.0, "mean_absolute_difference_in_changes_between_members_as_percent_of_their_mean_size": 32.1}, "HSE06-D3 against r²SCAN+rVV10": {"on_each_member's_sign": {"agree": 3, "disagree": 0}, "on_each_pair's_order": {"agree": 2, "disagree": 0, "too_close_to_tell": 1}, "mean_difference": 0.00667, "mean_absolute_difference_as_percent_of_the_mean_size": 16.0, "mean_absolute_difference_in_changes_between_members_as_percent_of_their_mean_size": 29.8}, "ωB97M-V against r²SCAN+rVV10": {"on_each_member's_sign": {"agree": 3, "disagree": 0}, "on_each_pair's_order": {"agree": 2, "disagree": 1}, "mean_difference": 0.173, "mean_absolute_difference_as_percent_of_the_mean_size": 28.1, "mean_absolute_difference_in_changes_between_members_as_percent_of_their_mean_size": 50.4}}}]}